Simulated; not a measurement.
{"title": "Ordered monolayers of R–COOH (R = phenyl) on bare RuO₂(110)", "method": "Plane-wave PAW DFT in VASP 6.6.1, at 0 K with no vibrations. rev-vdW-DF2 relaxed the structures, and r²SCAN+rVV10, optB88-vdW and BEEF-vdW are single points on those. The three vdW-DFs use VASP's recommended PAW datasets at 500 eV, and r²SCAN+rVV10 harder ones at 600 eV. The single points have real-space projectors, a dipole correction and on a metal a finer mesh of k-points than the relaxations. Smearing is Gaussian, of 0.15 eV on a metal and otherwise 0.03, and energies are extrapolated to none. At each density, rigid molecules with extended chains were packed from random starts, the learned potential PET-MAD-S with D3 relaxed and varied the best of those, and DFT relaxed the lowest few. The free molecule is the lowest of up to four conformers, with its chain extended. A second search on the potential began from the lowest arrangements of the heads and their protons that it had found with ethyl tails.", "known_errors": "This kind of calculation missed our marks against measured monolayers, each of which was compared at its measured density, or else at the one with the lowest energy per molecule. For 33 layers the change of work function was off by 0.5 to 0.6 eV (69 to 87%, by the functional), mostly too negative, which is about as poor as guessing one value. Only 8 of those were measured from a clean face, and there rev-vdW-DF2 was off by 0.4 eV (56%). The tilts of 22 were off by 23° (109%), mostly too large. The thicknesses of 13 were off by 18%, and the densities of 18 by 19%, both mostly too small. The energies are unchecked. A second, harder search of 55 random layers found a packing over 0.1 eV lower for 3 of them, by up to 0.3 eV (16%). It moved their changes of work function, which depend strongly on the packing, by about 0.14 eV (12%) on average, and by up to 1.6 eV. Finer k-points moved 16 layers' energies by at most 0.02 eV (0.3% on average). The layer is a perfect crystal with at most three molecules in its cell, on a flat face. So small a cell can space the heads unevenly, which overstates a layer's crowding. A real layer has disordered chains, domains and pinholes, and may rebuild the face, as thiolates do on Cu, Ag and Au by binding adatoms. The search started from the stated form of the head, with acidic protons free to move, so another form may be lower. No barrier to forming the layer, or to its falling apart, was calculated. The energies leave out the entropy that a gas loses on binding, and any solvent, so they don't by themselves say which density forms. ", "face": {"name": "bare RuO₂(110)", "made": "The slab was cut from the bulk crystal, with 3 trilayers. The lowest is held at the bulk's places. It keeps the lattice constants of r²SCAN+rVV10, and was relaxed again in each layer's own cell.", "caveat": "This slab's lowest state is magnetic in r²SCAN+rVV10, and more weakly so in RPBE, which wasn't checked against a measurement. The values here are with no spin."}, "molecule": {"formula": "C₇H₆O₂", "smiles": "OC(=O)c1ccccc1", "R": "phenyl"}, "equation": "R–COOH → RCOO* + H*", "notation": "* marks what is on the face, and a negative energy is downhill from the clean face and the gas. The H* is on one of the face's anions. A tilt is from the face's normal, and the thickness runs from the clean face's highest atom to each molecule's highest, both other than H, and is averaged over the cell's molecules. The change of work function is that of the vacuum level over the face, against that under the slab.", "layers": [{"molecules_per_nm²": 5.1, "area_per_molecule_Å²": 19.6, "molecules_in_the_cell": 2, "k_points": "7×7", "energy_of_the_equation_per_molecule_eV": {"rev-vdW-DF2": -2.11, "r²SCAN+rVV10": -2.28, "optB88-vdW": -2.34, "BEEF-vdW": -1.66}, "energy_per_area_in_rev-vdW-DF2_eV_per_nm²": -10.8, "change_of_work_function_eV": {"rev-vdW-DF2": -1.72, "r²SCAN+rVV10": -1.65, "optB88-vdW": -1.71, "BEEF-vdW": -1.64}, "work_function_of_the_clean_slab_eV": {"rev-vdW-DF2": 5.68, "r²SCAN+rVV10": 5.61, "optB88-vdW": 5.75, "BEEF-vdW": 5.78}, "tilt_of_each_tail_degrees": [1, 2], "thickness_Å": 6.5, "each_molecule's_bonds_to_the_face_Å": ["none", "O–Ru 2.07, O–Ru 2.08"], "packings_relaxed_with_the_potential": 464, "DFT's_other_packings_above_it_eV_per_molecule": [0.0, 0.07, 0.25], "doubts": ["Some of these results are doubtful; see the notes after them."], "notes_on_the_results": {"doubts": ["Not every molecule has a bond to the face, going by distances.", "Protons moved as it relaxed. In each cell the molecules have given 1 to the face, where by the equation they give 2. The values are of the relaxed structure.", "A run with spin in rev-vdW-DF2, on the relaxations' k-points, kept 0.9 μB a cell, which the values leave out."]}}, {"molecules_per_nm²": 3.4, "area_per_molecule_Å²": 29.4, "molecules_in_the_cell": 2, "k_points": "5×6", "energy_of_the_equation_per_molecule_eV": {"rev-vdW-DF2": -2.57, "r²SCAN+rVV10": -2.79, "optB88-vdW": -2.79, "BEEF-vdW": -2.12}, "energy_per_area_in_rev-vdW-DF2_eV_per_nm²": -8.7, "change_of_work_function_eV": {"rev-vdW-DF2": -1.1, "r²SCAN+rVV10": -1.01, "optB88-vdW": -1.09, "BEEF-vdW": -0.98}, "work_function_of_the_clean_slab_eV": {"rev-vdW-DF2": 5.68, "r²SCAN+rVV10": 5.62, "optB88-vdW": 5.76, "BEEF-vdW": 5.79}, "tilt_of_each_tail_degrees": [36, 10], "thickness_Å": 5.5, "each_molecule's_bonds_to_the_face_Å": ["O–Ru 2.07", "O–Ru 2.07, O–Ru 2.07"], "packings_relaxed_with_the_potential": 436, "DFT's_other_packings_above_it_eV_per_molecule": [0.0, 0.0, 0.07], "doubts": ["Some of these results are doubtful; see the notes after them."], "notes_on_the_results": {"doubts": ["A run with spin in rev-vdW-DF2, on the relaxations' k-points, kept 1.9 μB a cell, which the values leave out."]}}, {"molecules_per_nm²": 2.55, "area_per_molecule_Å²": 39.2, "molecules_in_the_cell": 1, "k_points": "7×7", "energy_of_the_equation_per_molecule_eV": {"rev-vdW-DF2": -2.89, "r²SCAN+rVV10": -3.15, "optB88-vdW": -3.08, "BEEF-vdW": -2.45}, "energy_per_area_in_rev-vdW-DF2_eV_per_nm²": -7.4, "change_of_work_function_eV": {"rev-vdW-DF2": -1.38, "r²SCAN+rVV10": -1.32, "optB88-vdW": -1.38, "BEEF-vdW": -1.28}, "work_function_of_the_clean_slab_eV": {"rev-vdW-DF2": 5.68, "r²SCAN+rVV10": 5.61, "optB88-vdW": 5.75, "BEEF-vdW": 5.78}, "tilt_of_each_tail_degrees": [17], "thickness_Å": 5.5, "each_molecule's_bonds_to_the_face_Å": ["O–Ru 2.08, O–Ru 2.10"], "packings_relaxed_with_the_potential": 182, "DFT's_other_packings_above_it_eV_per_molecule": [0.02], "doubts": ["Some of these results are doubtful; see the notes after them."], "notes_on_the_results": {"doubts": ["A run with spin in rev-vdW-DF2, on the relaxations' k-points, kept 1.2 μB a cell, which the values leave out."]}}], "between_the_densities": {"molecules_per_nm²_with_the_lowest_energy_per_molecule": {"rev-vdW-DF2": 2.55, "r²SCAN+rVV10": 2.55, "optB88-vdW": 2.55, "BEEF-vdW": 2.55}, "one_density_is_within_0.05_eV_of_the_lowest_in_every_method": true, "energy_of_each_added_molecule_eV": {"from 2.55 to 3.40 per nm²": {"rev-vdW-DF2": -1.6, "r²SCAN+rVV10": -1.7, "optB88-vdW": -1.9, "BEEF-vdW": -1.1}, "from 3.40 to 5.10 per nm²": {"rev-vdW-DF2": -1.2, "r²SCAN+rVV10": -1.3, "optB88-vdW": -1.5, "BEEF-vdW": -0.7}}, "note": "An added molecule's energy is a small difference between two layers, which magnifies their errors several times."}, "structure_of_one_layer": {"molecules_per_nm²": 3.4, "cell_Å": [[-1.595, 8.712, 0.0], [-6.114, -3.485, 0.0], [0.0, 0.0, 36.0]], "atoms_Å": ["O -5.14 3.48 1.00 held", "Ru -0.80 4.36 2.23 held", "Ru -3.85 2.61 2.23 held", "O -4.94 1.02 2.23 held", "O -2.77 4.21 2.23 held", "O -5.14 3.48 3.46 held", "O -3.36 6.11 4.14", "Ru -5.13 3.49 5.40", "Ru -5.63 0.01 5.37", "O -3.16 3.63 5.37", "O -4.54 1.60 5.39", "O -3.35 6.09 6.61", "O -5.12 3.49 7.34", "Ru -3.37 6.15 8.54", "Ru -3.82 2.65 8.59", "O -4.88 1.02 8.57", "O -2.75 4.26 8.66", "O -5.16 3.49 9.91", "O -2.57 1.74 1.00 held", "Ru -4.34 -0.87 2.23 held", "Ru -1.28 0.87 2.23 held", "O -2.37 -0.73 2.23 held", "O -6.32 -1.02 2.23 held", "O -2.57 1.74 3.46 held", "O -0.79 4.36 4.14", "Ru -2.57 1.75 5.40", "Ru -3.05 -1.74 5.37", "O -0.60 1.89 5.38", "O -1.97 -0.13 5.40", "O -0.80 4.35 6.63", "O -2.54 1.81 7.33", "Ru -0.77 4.39 8.58", "Ru -1.25 0.92 8.59", "O -2.34 -0.67 8.46", "O -6.27 -0.96 8.66", "O -2.54 1.76 9.88", "O 0.00 -0.00 1.00 held", "Ru -3.37 6.10 2.23 held", "Ru -6.42 4.36 2.23 held", "O -1.39 6.24 2.23 held", "O -5.34 5.95 2.23 held", "O 0.00 -0.00 3.46 held", "O -4.34 -0.87 4.15", "Ru 0.00 0.01 5.40", "Ru -2.07 5.23 5.37", "O -5.73 5.37 5.38", "O -7.10 3.35 5.40", "O -4.35 -0.85 6.61", "O 0.02 0.04 7.34", "Ru -4.28 -0.86 8.54", "Ru -6.43 4.38 8.58", "O -1.40 6.26 8.58", "O -5.32 5.95 8.50", "O 0.01 0.02 9.68", "O -1.52 3.05 11.80", "C -0.74 4.03 11.69", "O -0.49 4.69 10.60", "C 0.01 4.51 12.89", "C 1.32 4.98 12.76", "C 2.04 5.38 13.89", "C 1.45 5.31 15.15", "C 0.14 4.84 15.29", "C -0.57 4.42 14.16", "H 1.80 5.00 11.77", "H 3.07 5.72 13.76", "H 2.01 5.63 16.03", "H -0.32 4.79 16.27", "H -1.59 4.03 14.26", "O -2.06 -2.35 10.57", "C -3.08 -1.80 11.14", "O -4.02 -1.11 10.58", "C -3.20 -2.00 12.60", "C -2.05 -2.21 13.38", "C -2.17 -2.40 14.75", "C -3.44 -2.40 15.35", "C -4.58 -2.20 14.57", "C -4.47 -1.99 13.20", "H -1.07 -2.22 12.89", "H -1.28 -2.54 15.36", "H -3.53 -2.55 16.43", "H -5.57 -2.21 15.04", "H -5.35 -1.84 12.58", "H -2.14 2.33 10.65", "H -5.63 2.80 10.45"]}, "run_times": ["rev-vdW-DF2 relaxation of a molecule in VASP, with the learned potential PET-MAD-S choosing the steps (15 atoms): 346 s on 32 vCPUs (AMD EPYC).", "single points of a molecule in VASP, in rev-vdW-DF2, optB88-vdW, BEEF-vdW (15 atoms): 244 s on 32 vCPUs (AMD EPYC).", "single points of a molecule in VASP, in r²SCAN+rVV10 (15 atoms): 182 s on 32 vCPUs (AMD EPYC).", "search over packings with the learned potential PET-MAD-S and D3, 12 runs (58 to 84 atoms): 335 to 1,992 s each on 32 vCPUs (AMD EPYC, Intel Xeon).", "rev-vdW-DF2 relaxation in VASP, with the learned potential PET-MAD-S choosing the steps, 13 runs (51 to 84 atoms): 1,402 to 4,955 s each on 32 vCPUs (AMD EPYC, Intel Xeon).", "rev-vdW-DF2 relaxation in VASP, with the learned potential PET-MAD-S choosing the steps, 4 runs (36 atoms): 1,250 to 2,054 s each on 16 vCPUs (AMD EPYC, Intel Xeon).", "single points in VASP, in rev-vdW-DF2, optB88-vdW, BEEF-vdW, 8 runs (51 to 84 atoms): 2,111 to 6,245 s each on 32 vCPUs (AMD EPYC, Intel Xeon).", "single points in VASP, in rev-vdW-DF2, optB88-vdW, BEEF-vdW, 2 runs (36 atoms): 2,293 to 3,758 s each on 16 vCPUs (AMD EPYC).", "single points in VASP, in r²SCAN+rVV10, 5 runs (36 to 84 atoms): 2,671 to 7,747 s each on 32 vCPUs (AMD EPYC, Intel Xeon).", "single points in VASP, in rev-vdW-DF2, with spin, 3 runs (51 to 84 atoms): 1,146 to 2,279 s each on 32 vCPUs (AMD EPYC).", "search over packings with the learned potential PET-MAD-S and D3, 6 runs (47 to 51 atoms): 166 to 341 s each on 16 vCPUs (AMD EPYC, Intel Xeon)."]}